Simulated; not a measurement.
{"series": "Adsorption of ethyl compounds, EtX, on amorphous HfO₂ with 6.7 OH per nm², beyond DFT", "what_changes": "the head group X", "about": "These values are gathered from the members' own records, and the series may have further members that aren't given here. A pair of members is compared in the methods that have both. The methods disagree on it if two put it in opposite orders, each by more than any stated margin, and it's otherwise too close to tell if one is within that margin. Signs are counted likewise. A percentage is null where the mean size is within the margin. Agreement between methods doesn't show that they're right.", "quantities": [{"quantity": "adsorption energy, in eV", "methods_and_checks": ["Plane-wave PAW DFT, with one adsorbate in a periodic slab's cell. A learned potential proposed the poses, r²SCAN+rVV10 relaxed the best, and the other functionals took its lowest structure, which they relaxed again on metals and left as it was elsewhere, so another form may be lower in them. Each value is for the lowest structure found in which the adsorbate stays whole, counted from the clean slab and the free adsorbate, and is negative for binding. A member that reacted in every start, or in effect in its lowest structure, is missing. Reactions weren't searched for and no barrier was calculated, so a member with no remark on a lower product may be only metastable too. Members can also differ in their cell, as each one's coverage shows, and unlike surfaces in their slab's thickness and in how fully they're ended. The methods beyond DFT are single points on r²SCAN+rVV10's structures. The RPA takes the whole slab and PBEsol's orbitals, and rSE adds renormalised single excitations. A CCSD(T)-corrected value is RPA+rSE's on the slab, or failing that r²SCAN+rVV10's, plus CCSD(T)'s difference from it on a capped cluster."], "members": [{"member": "EtOH", "note": "0.8 per nm²; O bonded to the surface's Hf at 2.40 Å, reaching below the outermost atoms; in r²SCAN+rVV10 its class is unchecked against measurements; in RPA+rSE its class is unchecked against measurements", "RPA+rSE": -1.13, "RPA": -0.91, "r²SCAN+rVV10": -1.13, "rev-vdW-DF2": -0.95, "RPBE-D3": -0.94, "HSE06-D3": -1.1, "ωB97M-V": -1.17}, {"member": "EtSH", "note": "0.8 per nm²; S bonded to the surface's Hf at 2.97 Å, reaching below the outermost atoms; in r²SCAN+rVV10 its class is unchecked against measurements; in RPA+rSE its class is unchecked against measurements", "RPA+rSE": -0.98, "RPA": -0.74, "r²SCAN+rVV10": -0.96, "rev-vdW-DF2": -0.81, "RPBE-D3": -0.87, "HSE06-D3": -1.07, "ωB97M-V": -1.01}], "agreement": {"margin": 0.05, "all methods": {"on_each_member's_sign": {"agree": 2, "disagree": 0}, "on_each_pair's_order": {"agree": 0, "disagree": 0, "too_close_to_tell": 1}}, "RPA against RPA+rSE": {"on_each_member's_sign": {"agree": 2, "disagree": 0}, "on_each_pair's_order": {"agree": 1, "disagree": 0}, "mean_difference": 0.23, "mean_absolute_difference_as_percent_of_the_mean_size": 21.8, "mean_absolute_difference_in_changes_between_members_as_percent_of_their_mean_size": 13.3}, "r²SCAN+rVV10 against RPA+rSE": {"on_each_member's_sign": {"agree": 2, "disagree": 0}, "on_each_pair's_order": {"agree": 1, "disagree": 0}, "mean_difference": 0.01, "mean_absolute_difference_as_percent_of_the_mean_size": 0.9, "mean_absolute_difference_in_changes_between_members_as_percent_of_their_mean_size": 13.3}, "rev-vdW-DF2 against RPA+rSE": {"on_each_member's_sign": {"agree": 2, "disagree": 0}, "on_each_pair's_order": {"agree": 1, "disagree": 0}, "mean_difference": 0.175, "mean_absolute_difference_as_percent_of_the_mean_size": 16.6, "mean_absolute_difference_in_changes_between_members_as_percent_of_their_mean_size": 6.7}, "RPBE-D3 against RPA+rSE": {"on_each_member's_sign": {"agree": 2, "disagree": 0}, "on_each_pair's_order": {"agree": 1, "disagree": 0}, "mean_difference": 0.15, "mean_absolute_difference_as_percent_of_the_mean_size": 14.2, "mean_absolute_difference_in_changes_between_members_as_percent_of_their_mean_size": 53.3}, "HSE06-D3 against RPA+rSE": {"on_each_member's_sign": {"agree": 2, "disagree": 0}, "on_each_pair's_order": {"agree": 0, "disagree": 0, "too_close_to_tell": 1}, "mean_difference": -0.03, "mean_absolute_difference_as_percent_of_the_mean_size": 5.7, "mean_absolute_difference_in_changes_between_members_as_percent_of_their_mean_size": 80.0}, "ωB97M-V against RPA+rSE": {"on_each_member's_sign": {"agree": 2, "disagree": 0}, "on_each_pair's_order": {"agree": 1, "disagree": 0}, "mean_difference": -0.035, "mean_absolute_difference_as_percent_of_the_mean_size": 3.3, "mean_absolute_difference_in_changes_between_members_as_percent_of_their_mean_size": 6.7}}}]}